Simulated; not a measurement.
{"material": "amorphous Y₄₅Si₄₃Mg₁₂ oxide", "family": "silicate, aluminate and oxynitride glasses", "design": {"Al": 0, "Mg": 12, "Sr": 0, "La": 0, "Y": 45, "Sc": 0, "Ta": 0, "Ti": 0, "nitrogen": 0}, "nominal_atomic_percent": {"Y": 16.95, "Si": 16.2, "Mg": 4.52, "O": 62.34}, "method": "One small cell of this glass, which a learned potential quenched from the melt. r²SCAN in the DFT code relaxed the atoms without spin, in a cell whose volume the potential had set, and HSE06 was run on the result. A gap lies between a cell's highest filled and lowest empty levels at Γ, so tail and defect states count. The formation energy is from the elements' crystals and O₂ and N₂ molecules, with no correction. The quench is many orders of magnitude faster than any real melt's, and the glass has no hydrogen or pores, so a deposited film may be denser or lighter. This composition may crystallise or unmix when it is really melted.", "check_against_measurements": "None of these values has been checked against measurements.", "atoms_in_the_cell": {"Mg": 4, "O": 51, "Si": 13, "Y": 14}, "shows_crystalline_order": false, "formation_energy_ev_per_atom": -3.329, "r2scan_gap_ev": 4.644, "hse06_gap_ev": 5.686, "relaxation": {"converged": true, "steps": 11, "energy_change_ev": -0.106, "largest_force_left_ev_per_angstrom": 0.048}, "structure_from_the_learned_potential": {"cubic_cell_side_angstrom": 10.271, "positions_angstrom": {"Mg": [[2.744, 5.688, 6.469], [0.959, 0.603, 7.933], [5.079, 0.55, 0.633], [4.08, 9.991, 7.646]], "O": [[8.276, 5.712, 0.186], [0.684, 3.582, 0.049], [6.806, 8.749, 0.872], [3.795, 1.637, 1.862], [6.29, 2.987, 8.738], [1.656, 7.522, 7.016], [1.048, 0.507, 4.321], [4.698, 5.607, 6.203], [4.18, 2.602, 7.085], [1.823, 2.96, 3.414], [0.043, 1.011, 0.451], [8.983, 10.254, 3.143], [9.964, 2.044, 6.993], [5.417, 6.499, 10.218], [2.39, 5.82, 8.707], [3.865, 3.621, 9.666], [4.691, 8.081, 4.815], [2.056, 9.268, 2.12], [6.075, 2.785, 1.984], [4.128, 4.409, 2.007], [5.65, 9.688, 6.463], [6.372, 10.105, 3.816], [2.044, 8.262, 9.807], [4.31, 8.87, 0.822], [6.724, 4.891, 4.552], [7.057, 0.88, 0.069], [9.58, 5.842, 8.115], [2.962, 6.793, 1.554], [2.482, 6.352, 4.541], [3.839, 0.217, 4.551], [10.016, 9.385, 8.274], [7.639, 2.276, 5.537], [1.678, 4.095, 6.101], [9.392, 5.232, 5.107], [7.763, 0.955, 7.868], [7.679, 7.289, 5.204], [4.181, 0.943, 9.179], [7.84, 7.716, 8.472], [0.371, 5.592, 1.796], [5.735, 7.178, 2.493], [8.995, 10.256, 5.747], [9.148, 2.771, 2.017], [1.991, 2.249, 8.388], [4.556, 3.038, 4.244], [2.373, 0.01, 6.699], [8.318, 6.159, 2.867], [0.091, 8.409, 4.706], [6.892, 5.399, 8.04], [8.696, 2.815, 9.564], [9.281, 7.896, 1.262], [3.985, 7.998, 8.028]], "Si": [[5.203, 9.675, 4.881], [8.133, 6.12, 8.814], [2.741, 8.292, 1.063], [9.768, 2.569, 0.534], [5.539, 7.724, 0.965], [8.578, 1.375, 6.516], [8.034, 5.819, 4.502], [9.939, 9.954, 4.42], [7.378, 1.901, 9.149], [3.601, 2.38, 8.624], [4.524, 2.912, 2.614], [9.245, 6.297, 1.467], [2.501, 7.445, 8.445]], "Y": [[5.855, 7.341, 6.946], [0.967, 4.842, 4.006], [4.557, 5.931, 3.862], [7.615, 8.426, 2.971], [7.578, 1.848, 3.288], [2.366, 4.95, 0.566], [5.952, 3.774, 6.451], [5.807, 4.403, 0.141], [2.364, 8.731, 4.975], [1.603, 1.133, 2.186], [0.488, 3.888, 7.931], [9.65, 7.851, 6.849], [8.716, 9.421, 9.996], [2.695, 2.041, 5.388]]}}, "structure_relaxed_by_dft": {"cubic_cell_side_angstrom": 10.271, "positions_angstrom": {"Mg": [[2.77, 5.678, 6.463], [1.008, 0.579, 7.963], [5.022, 0.582, 0.628], [4.107, 9.996, 7.635]], "O": [[8.311, 5.752, 0.168], [0.686, 3.54, 0.1], [6.855, 8.687, 0.839], [3.756, 1.679, 1.851], [6.278, 2.929, 8.666], [1.682, 7.51, 7.025], [1.035, 0.501, 4.332], [4.736, 5.608, 6.183], [4.158, 2.622, 7.064], [1.799, 2.956, 3.456], [10.234, 1.005, 0.459], [8.966, 0.019, 3.185], [9.99, 1.99, 7.022], [5.389, 6.498, 10.226], [2.414, 5.836, 8.737], [3.892, 3.634, 9.651], [4.672, 8.091, 4.824], [2.057, 9.322, 2.081], [6.054, 2.819, 1.956], [4.09, 4.428, 2.042], [5.658, 9.713, 6.423], [6.35, 10.115, 3.785], [2.092, 8.29, 9.795], [4.333, 8.881, 0.817], [6.736, 4.79, 4.469], [7.003, 0.885, 0.096], [9.575, 5.819, 8.08], [2.945, 6.827, 1.592], [2.491, 6.334, 4.553], [3.818, 0.211, 4.525], [10.078, 9.36, 8.314], [7.657, 2.228, 5.606], [1.667, 4.102, 6.126], [9.361, 5.199, 5.082], [7.832, 0.882, 7.951], [7.601, 7.22, 5.17], [4.175, 0.962, 9.157], [7.874, 7.721, 8.436], [0.374, 5.589, 1.805], [5.731, 7.212, 2.494], [9.005, 10.198, 5.796], [9.112, 2.781, 2.035], [1.998, 2.253, 8.396], [4.577, 3.001, 4.236], [2.395, 0.005, 6.704], [8.316, 6.196, 2.846], [0.078, 8.403, 4.701], [6.889, 5.384, 8.097], [8.642, 2.834, 9.593], [9.333, 7.929, 1.273], [4.012, 8.006, 8.007]], "Si": [[5.186, 9.685, 4.851], [8.153, 6.132, 8.8], [2.753, 8.317, 1.056], [9.727, 2.571, 0.55], [5.552, 7.729, 0.962], [8.597, 1.316, 6.568], [8.011, 5.776, 4.458], [9.926, 9.949, 4.44], [7.36, 1.877, 9.16], [3.605, 2.398, 8.61], [4.518, 2.928, 2.603], [9.265, 6.326, 1.465], [2.535, 7.45, 8.452]], "Y": [[5.865, 7.369, 6.915], [0.952, 4.851, 4.018], [4.539, 5.96, 3.834], [7.62, 8.429, 2.956], [7.548, 1.914, 3.316], [2.36, 4.975, 0.586], [5.941, 3.76, 6.429], [5.842, 4.412, 0.072], [2.367, 8.74, 4.966], [1.561, 1.166, 2.197], [0.486, 3.853, 7.934], [9.689, 7.857, 6.875], [8.74, 9.451, 9.99], [2.677, 2.039, 5.388]]}}, "run_times": ["a learned potential's quench at 7 K/ps in LAMMPS, 4 melts to a run, 4 runs (401 atoms): 2,889 to 3,642 s each on 4 vCPUs (AMD EPYC, Intel Xeon).", "a learned potential's quench of 6 small cells in LAMMPS (82 atoms): 211 s on 4 vCPUs (AMD EPYC).", "r²SCAN relaxation, 6 runs (80 to 83 atoms): 26 to 67 s each on 16 vCPUs (AMD EPYC, Intel Xeon).", "r²SCAN single point, 6 runs (80 to 83 atoms): 6 to 21 s each on 16 vCPUs (AMD EPYC, Intel Xeon).", "HSE06 single point, 6 runs (80 to 83 atoms): 11 to 48 s each on 16 vCPUs (AMD EPYC, Intel Xeon)."]}